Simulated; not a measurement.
{"material": "Fm-3m Pt(100) on F-43m BN(110)", "family": "metals on semiconductors and insulators", "design": {"substrate": "BN F-43m", "film": "Pt", "fit": 1}, "method": "One abrupt interface between two stoichiometric slabs in vacuum, at 0 K, with the film strained to the substrate. Indices are on the axes of each space group's standard setting. Each crystal was relaxed beforehand in r²SCAN+rVV10 in VASP. The learned potential PET-MAD ranked its faces and endings, and with D3 chose the arrangement, and but for magnetic metals and some other magnets set the film's thinning and inner displacements and each slab's far face, which DFT holds as they are. r²SCAN+rVV10 in our DFT code (PAW, 480 eV, dipole correction) relaxed up to 6 Å on each side of the interface, and the same atoms of each slab alone, for up to three pairs of endings. The values are those of the pair with the highest work of separation less the cost of its two cuts, which is the potential's less what the bare slabs gain in DFT. Band edges are those of the unstrained bulk crystals in HSE06, plus any spin–orbit shift from r²SCAN in VASP, lined up by the atoms' potentials in each slab's middle, and followed to the interface along any field there.", "check_against_measurements": {"summary": "The barriers were compared with published measurements on 249 pairs, whatever face was measured and with a pair's two barriers related by its measured gap, and were 0.45 eV off for electrons and 0.53 for holes (root mean square), with the largest misses on wide gaps. Their differences between two substrates under one metal beat predicting none, though for electrons only narrowly without the gaps of over 5 eV, but those between two metals on one substrate didn't: they were 0.44 eV off against 0.38, though 70% of those measured at 0.2 eV or more had the right sign. The works were compared with those of 62 pairs, mostly from liquid drops on ceramics or glass and then raised by 28% (the median by which the solid metals' calculated surface energies exceed their liquids' measured surface tensions), and were 0.76 J/m² too high on average, most of all on nitrides, SiC and diamond, and their differences were worse than predicting none (1.04 against 0.54 J/m²). The dipole is unchecked. Where two metals' barriers were calculated to differ by 0.65 eV or more, the measured difference was typically a third of that, so a ranking of metals is the calculation's, and may not hold in real contacts. The 25 electron barriers that were calculated at 0.6 eV or less, with 1.5 eV or more for holes, were 0.5 eV too low on average. About a fifth of the library was added after this comparison: most of its magnets, ordered alloys and semimetals, every crystal of over 24 atoms, and those with Pr, Nd or a noble gas. Eleven electron barriers with those metals, seven of them Cr's, were then 0.77 eV off, or 0.43 without Cr on BN, which was 2.2 eV too low. Three more were stopped unfinished.", "properties": {"electron barrier": {"bar": "missed, with an error in a change of substrate of 0.63 eV, against a bar of 0.40 and 1.31 for predicting no change", "least_change_taken_as_resolved": "0.65 eV"}, "hole barrier": {"bar": "missed, with an error in a change of substrate of 0.80 eV, against a bar of 0.40 and 1.71 for predicting no change", "least_change_taken_as_resolved": "0.8 eV"}}, "failed": {"a barrier's change between two metals on one substrate": "an error of 0.44 eV, against a bar of 0.40 and 0.38 for predicting no change", "work of separation": "an error in a change of 1.04 J/m², against a bar of 0.45 and 0.54 for predicting no change"}}, "known_limit": "Against measurements of liquid metals on crystals with a gap, this method's works of separation did worse than predicting no change. They are those of ideal, clean faces, and can be many times the measured ones, above all on diamond, SiC and nitrides. Our DFT code often warns that a k-mesh, which is shifted off Γ, lacks the crystal's symmetry. For 107 bulk crystals with that warning, the HSE06 gaps were within 0.1 eV of VASP's. Its effect on the slabs is untested.", "warnings": ["Nothing tests how far the two crystals would react in time, or whether this interface could be grown. Other faces, endings or oxygen contents can give very different values."], "substrate": {"formula": "BN", "space_group": "F-43m", "lattice_lengths_A": [3.611, 3.611, 3.611], "face": "(110)", "cells_in_the_ending": 1, "outer_planes_before_relaxing": "BN, BN at 1.3 Å, BN at 2.6 Å", "on_the_relaxed_bare_face": "each element's outermost atom lies at a depth of 0.0 Å for N and 0.2 Å for B", "hse06_gap_eV": 5.79, "r2scan_rvv10_gap_without_spin_orbit_coupling_eV": 4.96, "spin_orbit_coupling_included": false, "bare_ionisation_energy_eV": 7.96, "bare_electron_affinity_eV": 2.16}, "film": {"formula": "Pt", "space_group": "Fm-3m", "lattice_lengths_A": [3.935, 3.935, 3.935], "face": "(100)", "cells_in_the_ending": 1, "outer_planes_before_relaxing": "Pt, Pt at 2.0 Å", "note": "The lattice lengths are the unstrained crystal's, and the bare levels the strained film's.", "bare_work_function_eV": 5.8}, "fit": "6 cells of Pt(100) on 5 of BN(110), with [01-3] along [1-11], in 46.1 Å² and 146 atoms; the film is strained by +2.6% and −3.3% in the plane and +0.8% along its normal", "values": {"electron_barrier_eV": 3.28, "hole_barrier_eV": 2.51, "work_of_separation_J_per_m2": 1.99, "shortest_distance_across_A": 2.08, "interface_dipole_eV": 0.35}, "standard_errors": {}, "definitions": {"electron_barrier_eV": "The substrate's conduction edge less the Fermi level.", "hole_barrier_eV": "The Fermi level less the substrate's valence edge.", "work_of_separation_J_per_m2": "The energy to part the interface into two relaxed slabs, with the film still strained.", "shortest_distance_across_A": "The shortest distance between an atom of the substrate and one of the film.", "interface_dipole_eV": "How far joining raises the film's levels against the substrate's, from where a common vacuum level puts them."}, "search": ["the learned potential PET-MAD, with D3's dispersion, relaxed 32 placings, and has a work of separation of 1.79 J/m² for this one", "BN ends, before relaxing and in one cell of its face, in BN, BN at 1.3 Å, BN at 2.6 Å"], "other_endings": [], "bonding": "shortest distance across 2.08 Å (Pt–N, the film's atom first); contacts within 1.17 times their covalent radii and 0.7 Å of both atoms' shortest: Pt–N 10.8 per nm² at 2.08–2.35 Å, Pt–B 10.8 per nm² at 2.15–2.35 Å", "structure": {"cell_A": [[-5.106, 3.611, 0.0], [-2.553, -7.221, 0.0], [0.0, 0.0, 38.4]], "symbols": "B N B N B N B N B N B N B N B N B N B N B N B N B N B N B N B N B N B N B N B N B N B N B N B N B N B N B N B N B N B N B N B N B N B N B N B N B N B N B N B N B N B N B N B N B N B N B N B N B N B N B N B N B N B N B N Pt Pt Pt Pt Pt Pt Pt Pt Pt Pt Pt Pt Pt Pt Pt Pt Pt Pt Pt Pt Pt Pt Pt Pt Pt Pt Pt Pt Pt Pt Pt Pt Pt Pt Pt Pt", "substrate_atoms": 110, "positions_from_the_learned_potential_A": [[-5.11, -0.19, 7.16], [-3.83, -0.85, 6.94], [-3.83, -1.81, 8.16], [-5.11, -2.69, 8.18], [-5.11, -3.61, 9.5], [-3.83, -0.9, 9.49], [-3.83, -1.81, 10.75], [-5.11, -2.71, 10.75], [-5.11, -0.0, 12.03], [-3.83, -0.9, 12.03], [-3.83, -1.81, 13.31], [-5.11, -2.71, 13.31], [-5.11, -3.61, 14.58], [-3.83, -0.9, 14.58], [-3.83, -1.81, 15.86], [-5.11, -2.71, 15.86], [-5.1, -3.61, 17.13], [-3.83, -0.9, 17.13], [-3.83, -1.84, 18.42], [-5.1, -2.72, 18.45], [-5.09, -3.72, 19.66], [-3.84, -0.82, 19.58], [-5.11, 3.42, 7.16], [-6.38, -4.46, 6.94], [-3.83, 1.8, 8.16], [-5.11, 0.92, 8.18], [-5.11, -0.0, 9.5], [-3.83, 2.71, 9.49], [-3.83, 1.81, 10.75], [-5.11, 0.9, 10.75], [-5.11, 3.61, 12.03], [-3.83, 2.71, 12.03], [-3.83, 1.81, 13.31], [-5.11, 0.9, 13.31], [-5.11, -0.0, 14.58], [-3.83, 2.71, 14.58], [-3.83, 1.81, 15.86], [-5.11, 0.9, 15.86], [-5.1, -0.01, 17.11], [-6.38, -4.51, 17.14], [-3.83, 1.82, 18.42], [-5.11, 0.94, 18.4], [-5.08, -0.12, 19.44], [-6.42, -4.45, 19.65], [-2.55, -0.19, 7.16], [-1.28, -0.85, 6.94], [-1.28, -1.81, 8.16], [-2.55, -2.69, 8.18], [-2.55, -3.61, 9.5], [-1.28, -0.9, 9.49], [-1.28, -1.81, 10.75], [-2.55, -2.71, 10.75], [-2.55, -0.0, 12.03], [-1.28, -0.9, 12.03], [-1.28, -1.81, 13.31], [-2.55, -2.71, 13.31], [-2.55, -3.61, 14.58], [-1.28, -0.9, 14.58], [-1.28, -1.81, 15.86], [-2.55, -2.71, 15.86], [-2.56, -3.62, 17.12], [-1.28, -0.9, 17.12], [-1.3, -1.81, 18.38], [-2.56, -2.7, 18.39], [-2.52, -3.63, 19.65], [-1.33, -0.92, 19.6], [-5.11, -3.8, 7.16], [-3.83, -4.46, 6.94], [-3.83, -5.42, 8.16], [-2.55, 0.92, 8.18], [-2.55, -0.0, 9.5], [-3.83, -4.51, 9.49], [-3.83, -5.42, 10.75], [-2.55, 0.9, 10.75], [-5.11, -3.61, 12.03], [-3.83, -4.51, 12.03], [-3.83, -5.42, 13.31], [-2.55, 0.9, 13.31], [-2.55, -0.0, 14.58], [-3.83, -4.51, 14.58], [-3.83, -5.42, 15.86], [-2.55, 0.9, 15.86], [-2.55, 0.01, 17.12], [-3.83, -4.51, 17.13], [-3.82, -5.41, 18.4], [-2.55, 0.95, 18.41], [-2.56, -0.09, 19.54], [-3.77, -4.52, 19.66], [-2.55, -3.8, 7.16], [-6.38, -0.85, 6.94], [-6.38, -1.81, 8.16], [-2.55, -6.3, 8.18], [-5.11, 3.61, 9.5], [-6.38, -0.9, 9.49], [-6.38, -1.81, 10.75], [-2.55, -6.32, 10.75], [-2.55, -3.61, 12.03], [-6.38, -0.9, 12.03], [-6.38, -1.81, 13.31], [-2.55, -6.32, 13.31], [-5.11, 3.61, 14.58], [-6.38, -0.9, 14.58], [-6.38, -1.81, 15.86], [-2.55, -6.32, 15.86], [-0.0, 0.0, 17.12], [-6.38, -0.91, 17.14], [-6.38, -1.84, 18.42], [-2.56, -6.31, 18.41], [-0.08, -0.07, 19.62], [-6.34, -0.83, 19.61], [-5.23, 0.75, 31.46], [-3.31, 0.15, 29.54], [-5.23, 0.75, 27.56], [-3.3, 0.14, 25.59], [-5.27, 0.74, 23.6], [-3.35, 0.09, 21.59], [-6.51, -2.86, 31.46], [-4.59, -3.47, 29.54], [-6.51, -2.86, 27.56], [-4.59, -3.48, 25.58], [-6.53, -2.83, 23.67], [-4.68, -3.4, 21.76], [-2.68, -4.06, 31.46], [-5.87, -1.06, 29.54], [-2.68, -4.07, 27.56], [-5.88, -1.04, 25.6], [-2.71, -4.01, 23.58], [-6.11, -1.2, 21.64], [-3.95, -1.66, 31.46], [-2.04, -2.26, 29.54], [-3.95, -1.66, 27.56], [-2.03, -2.23, 25.58], [-3.96, -1.62, 23.65], [-2.1, -2.38, 21.43], [-1.4, -0.45, 31.46], [-4.59, 2.55, 29.54], [-1.4, -0.46, 27.56], [-4.6, 2.55, 25.59], [-1.33, -0.47, 23.48], [-4.54, 2.49, 21.64], [-5.23, -5.27, 31.46], [-3.31, -5.87, 29.54], [-5.23, -5.27, 27.56], [-3.31, -5.87, 25.56], [-2.69, 1.84, 23.59], [-3.43, -5.93, 21.38]], "relaxed_positions_A": [[-5.11, -0.19, 7.16], [-3.83, -0.85, 6.94], [-3.83, -1.81, 8.16], [-5.11, -2.69, 8.18], [-5.11, -3.61, 9.5], [-3.83, -0.9, 9.49], [-3.83, -1.81, 10.75], [-5.11, -2.71, 10.75], [-5.11, 0.0, 12.03], [-3.83, -0.9, 12.03], [-3.83, -1.81, 13.31], [-5.11, -2.71, 13.31], [-5.11, -3.61, 14.58], [-3.83, -0.9, 14.58], [-3.83, -1.81, 15.86], [-5.11, -2.71, 15.86], [-5.1, -3.62, 17.14], [-3.83, -0.9, 17.13], [-3.82, -1.84, 18.43], [-5.09, -2.72, 18.45], [-5.09, -3.7, 19.68], [-3.84, -0.82, 19.59], [-5.11, 3.42, 7.16], [-6.38, -4.46, 6.94], [-3.83, 1.8, 8.16], [-5.11, 0.92, 8.18], [-5.11, -0.0, 9.5], [-3.83, 2.71, 9.49], [-3.83, 1.81, 10.75], [-5.11, 0.9, 10.75], [-5.11, 3.61, 12.03], [-3.83, 2.71, 12.03], [-3.83, 1.81, 13.31], [-5.11, 0.9, 13.31], [-5.11, 0.0, 14.58], [-3.83, 2.71, 14.58], [-3.83, 1.81, 15.86], [-5.11, 0.9, 15.86], [-5.1, -0.01, 17.11], [-6.38, -4.51, 17.14], [-3.83, 1.81, 18.44], [-5.1, 0.94, 18.4], [-5.08, -0.11, 19.45], [-6.42, -4.44, 19.66], [-2.55, -0.19, 7.16], [-1.28, -0.85, 6.94], [-1.28, -1.81, 8.16], [-2.55, -2.69, 8.18], [-2.55, -3.61, 9.5], [-1.28, -0.9, 9.49], [-1.28, -1.81, 10.75], [-2.55, -2.71, 10.75], [-2.55, 0.0, 12.03], [-1.28, -0.9, 12.03], [-1.28, -1.81, 13.31], [-2.55, -2.71, 13.31], [-2.55, -3.61, 14.58], [-1.28, -0.9, 14.58], [-1.28, -1.81, 15.86], [-2.55, -2.71, 15.86], [-2.55, -3.62, 17.13], [-1.28, -0.9, 17.12], [-1.3, -1.82, 18.39], [-2.56, -2.71, 18.39], [-2.51, -3.62, 19.66], [-1.34, -0.94, 19.61], [-5.11, -3.8, 7.16], [-3.83, -4.46, 6.94], [-3.83, -5.42, 8.16], [-2.55, 0.92, 8.18], [-2.55, -0.0, 9.5], [-3.83, -4.51, 9.49], [-3.83, -5.42, 10.75], [-2.55, 0.9, 10.75], [-5.11, -3.61, 12.03], [-3.83, -4.51, 12.03], [-3.83, -5.42, 13.31], [-2.55, 0.9, 13.31], [-2.55, 0.0, 14.58], [-3.83, -4.51, 14.58], [-3.83, -5.42, 15.86], [-2.55, 0.9, 15.86], [-2.55, 0.01, 17.13], [-3.83, -4.51, 17.13], [-3.81, -5.41, 18.42], [-2.54, 0.95, 18.42], [-2.56, -0.08, 19.56], [-3.77, -4.51, 19.68], [-2.55, -3.8, 7.16], [-6.38, -0.85, 6.94], [-6.38, -1.81, 8.16], [-2.55, -6.3, 8.18], [-5.11, 3.61, 9.5], [-6.38, -0.9, 9.49], [-6.38, -1.81, 10.75], [-2.55, -6.32, 10.75], [-2.55, -3.61, 12.03], [-6.38, -0.9, 12.03], [-6.38, -1.81, 13.31], [-2.55, -6.32, 13.31], [-5.11, 3.61, 14.58], [-6.38, -0.9, 14.58], [-6.38, -1.81, 15.86], [-2.55, -6.32, 15.86], [-0.0, -0.0, 17.13], [-6.38, -0.92, 17.14], [-6.38, -1.85, 18.44], [-2.56, -6.31, 18.42], [-0.08, -0.05, 19.66], [-6.34, -0.84, 19.61], [-5.2, 0.83, 31.44], [-3.28, 0.22, 29.52], [-5.2, 0.82, 27.54], [-3.27, 0.22, 25.59], [-5.22, 0.81, 23.62], [-3.3, 0.17, 21.6], [-6.48, -2.78, 31.44], [-4.56, -3.39, 29.52], [-6.48, -2.79, 27.54], [-4.56, -3.4, 25.57], [-6.5, -2.78, 23.68], [-4.63, -3.32, 21.75], [-2.65, -3.99, 31.44], [-5.84, -0.98, 29.52], [-2.65, -3.99, 27.54], [-5.85, -0.97, 25.6], [-2.66, -3.94, 23.58], [-6.08, -1.13, 21.65], [-3.92, -1.58, 31.44], [-2.01, -2.18, 29.52], [-3.92, -1.58, 27.54], [-2.0, -2.16, 25.58], [-3.92, -1.55, 23.65], [-2.05, -2.29, 21.39], [-1.37, -0.38, 31.44], [-4.56, 2.63, 29.52], [-1.37, -0.38, 27.54], [-4.57, 2.62, 25.59], [-1.32, -0.39, 23.5], [-4.48, 2.54, 21.65], [-5.2, -5.19, 31.44], [-3.28, -5.79, 29.52], [-5.2, -5.19, 27.54], [-3.28, -5.79, 25.57], [-2.63, 1.94, 23.61], [-3.39, -5.89, 21.37]], "largest_force_eV_per_A": 0.235}, "run_times": ["structure search with the learned potential PET-MAD and D3 (146 atoms): 461 s on 16 vCPUs (AMD EPYC).", "r²SCAN+rVV10 potentials and edges of a bulk crystal in our DFT code (2 atoms): 5 s on 16 vCPUs (AMD EPYC).", "HSE06 band edges of a bulk crystal in our DFT code (2 atoms): 6 s on 16 vCPUs (AMD EPYC).", "r²SCAN+rVV10 relaxation of a slab in our DFT code, 3 runs (36 to 146 atoms): 100 to 599 s each on 16 vCPUs (AMD EPYC).", "r²SCAN+rVV10 single point of a slab in our DFT code, 3 runs (36 to 146 atoms): 40 to 166 s each on 16 vCPUs (AMD EPYC)."]}